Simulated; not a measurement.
{"series": "Core-level shifts of Ta in Hf₀.₅Zr₀.₅O₂ in hafnia's polar orthorhombic form, with Hf and Zr in alternate (001) planes", "what_changes": "its site, its partner and the charge", "about": "These values are gathered from the members' own records, and the series may have further members that aren't given here. A pair of members is compared in the methods that have both. The methods disagree on it if two put it in opposite orders, each by more than any stated margin, and it's otherwise too close to tell if one is within that margin. Signs are counted likewise. A percentage is null where the mean size is within the margin. Agreement between methods doesn't show that they're right.", "quantities": [{"quantity": "its Ta 4f shift, against the line of Ta_Hf(+1) in the same crystal, in eV", "methods_and_checks": ["Each is a ΔSCF shift in VASP, with a whole core hole, on r²SCAN's structure in a cell of 144 sites, and is positive for a higher binding energy. A small v is a vacancy. This method missed its lab check: r²SCAN's shifts of hosts' atoms were a mean 56% off those measured for the same bonds at surfaces, at interfaces and in films, mostly too large at charged defects and too small at neutral ones, and its shifts of guests were 89% off. That of Si–H in silicon had the wrong sign, and no metal's line was checked. In our test on one pair of gas molecules, the frozen core of this PAW file for Ta made the Ta 4f shift 16% larger than all-electron ΔSCF's in PySCF."], "members": [{"member": "Al_Hf–Ta_Hf(0)", "note": "The Ta has 7 O at 1.93 to 2.25 Å.", "r²SCAN": -0.35, "HSE06": -0.38, "PBEsol": -0.33}, {"member": "Al_Zr–Ta_Hf(-2)", "note": "The Ta has 6 O at 1.98 to 2.19 Å and 1 Zr at 2.91 Å.", "r²SCAN": -2.54, "HSE06": -2.89, "PBEsol": -2.18}, {"member": "Al_Zr–Ta_Hf(0)", "note": "The Ta has 7 O at 1.93 to 2.25 Å.", "r²SCAN": -0.34, "HSE06": -0.36, "PBEsol": -0.32}, {"member": "C_O–Ta_Hf(+3)", "note": "The Ta has 6 O at 1.96 to 2.20 Å and 1 C at 2.04 Å. The empty site of O is of kind 3 of 4, which has 2 Hf at 2.04 to 2.13 Å and 1 Zr at 2.17 Å in the perfect crystal.", "r²SCAN": -0.65, "HSE06": -0.74, "PBEsol": -0.57}, {"member": "C_O–Ta_Hf(-1)", "note": "The Ta has 1 C at 1.94 Å and 6 O at 2.00 to 2.29 Å. The site of O that holds C is of kind 1 of 4, which has 2 Hf at 2.12 to 2.24 Å and 2 Zr at 2.15 to 2.26 Å in the perfect crystal.", "r²SCAN": -1.88, "HSE06": -2.02, "PBEsol": -1.73}, {"member": "C_O–Ta_Hf(-3)", "note": "The Ta has 1 C at 1.98 Å and 5 O at 2.11 to 2.27 Å. The site of O that holds C is of kind 2 of 4, which has 2 Hf at 2.13 to 2.25 Å and 2 Zr at 2.13 to 2.26 Å in the perfect crystal.", "r²SCAN": -3.72, "HSE06": -4.07, "PBEsol": -3.3}, {"member": "F_O–Ta_Hf(-2)", "note": "The Ta has 6 O at 2.02 to 2.60 Å and 1 Zr at 2.93 Å. The site of O that holds F is of kind 2 of 4, which has 2 Hf at 2.13 to 2.25 Å and 2 Zr at 2.13 to 2.26 Å in the perfect crystal.", "r²SCAN": -3.59, "HSE06": -3.99, "PBEsol": -3.12}, {"member": "Ga_Hf–Ta_Hf(-2)", "note": "The Ta has 7 O at 1.90 to 2.17 Å. With the hole the far atoms feel only part of the charge that they do of a hole in the perfect crystal (56% in r²SCAN and 67% in PBEsol). So some charge may have fallen towards that hole, or another final state may lie close by, and this shift is less sure.", "r²SCAN": -1.66, "PBEsol": -1.52}, {"member": "Ga_Hf–Ta_Hf(0)", "note": "The Ta has 7 O at 1.93 to 2.24 Å.", "r²SCAN": -0.32, "HSE06": -0.35, "PBEsol": -0.31}, {"member": "La_Hf–Ta_Hf(-2)", "note": "The Ta has 7 O at 1.99 to 2.46 Å. In the search for starts, another spin was too close to this closed shell to tell which is lower. With the hole the lowest empty level lies only 0.13 eV in PBEsol above the highest filled one, at this k-point. So some charge may have fallen towards that hole, or another final state may lie close by, and this shift is less sure.", "r²SCAN": -2.36, "HSE06": -2.71, "PBEsol": -2.0}, {"member": "La_Hf–Ta_Hf(0)", "note": "The Ta has 7 O at 1.88 to 2.24 Å.", "r²SCAN": -0.25, "HSE06": -0.27, "PBEsol": -0.24}, {"member": "La_Zr–Ta_Hf(0)", "note": "The Ta has 7 O at 1.93 to 2.30 Å.", "r²SCAN": -0.28, "HSE06": -0.29, "PBEsol": -0.27}, {"member": "Mg_Hf–Ta_Hf(-1)", "note": "The Ta has 7 O at 1.87 to 2.25 Å.", "r²SCAN": -0.41, "HSE06": -0.43, "PBEsol": -0.39}, {"member": "N_O–Ta_Hf(+2)", "note": "The Ta has 6 O at 1.97 to 2.10 Å and 1 N at 2.13 Å. The site of O that holds N is of kind 3 of 4, which has 2 Hf at 2.04 to 2.13 Å and 1 Zr at 2.17 Å in the perfect crystal.", "r²SCAN": -0.05, "HSE06": -0.08, "PBEsol": -0.03}, {"member": "N_O–Ta_Hf(-2)", "note": "The Ta has 1 N at 1.98 Å and 5 O at 2.06 to 2.23 Å. The site of O that holds N is of kind 2 of 4, which has 2 Hf at 2.13 to 2.25 Å and 2 Zr at 2.13 to 2.26 Å in the perfect crystal.", "r²SCAN": -3.01, "HSE06": -3.37, "PBEsol": -2.6}, {"member": "N_O–Ta_Hf(0)", "note": "The Ta has 1 N at 1.97 Å and 6 O at 1.98 to 2.22 Å. The site of O that holds N is of kind 2 of 4, which has 2 Hf at 2.13 to 2.25 Å and 2 Zr at 2.13 to 2.26 Å in the perfect crystal.", "r²SCAN": -0.81, "HSE06": -0.86, "PBEsol": -0.75}, {"member": "Sc_Hf–Ta_Hf(0)", "note": "The Ta has 7 O at 1.94 to 2.21 Å.", "r²SCAN": -0.19, "HSE06": -0.2, "PBEsol": -0.18}, {"member": "Si_Hf–Ta_Hf(+1)", "note": "The Ta has 7 O at 1.91 to 2.29 Å.", "r²SCAN": -0.31, "HSE06": -0.35, "PBEsol": -0.29}, {"member": "Si_Hf–Ta_Hf(-1)", "note": "The Ta has 7 O at 1.93 to 2.19 Å. With the hole the far atoms feel only part of the charge that they do of a hole in the perfect crystal (52% in r²SCAN and 56% in PBEsol). So some charge may have fallen towards that hole, or another final state may lie close by, and this shift is less sure.", "r²SCAN": -1.37, "PBEsol": -1.27}, {"member": "Sr_Hf–Ta_Hf(-1)", "note": "The Ta has 7 O at 1.86 to 2.25 Å.", "r²SCAN": -0.43, "HSE06": -0.46, "PBEsol": -0.42}, {"member": "Ta_Hf–H_i(-2)", "note": "The Ta has 1 H at 1.79 Å and 6 O at 2.07 to 2.27 Å.", "r²SCAN": -2.64, "HSE06": -2.96, "PBEsol": -2.29}, {"member": "Ta_Hf–H_i(0)", "note": "The Ta has 1 H at 1.78 Å and 7 O at 1.99 to 2.23 Å.", "r²SCAN": -0.78, "HSE06": -0.87, "PBEsol": -0.73}, {"member": "Ta_Hf–O_i(+1)", "note": "The Ta has 7 O at 1.94 to 2.18 Å. The site of O that holds O and O is of kind 4 of 4, which has 2 Zr at 2.04 to 2.16 Å and 1 Hf at 2.13 Å in the perfect crystal.", "r²SCAN": -0.1, "HSE06": -0.09, "PBEsol": -0.1}, {"member": "Ta_Hf–O_i(-1)", "note": "The Ta has 8 O at 1.96 to 2.29 Å.", "r²SCAN": -0.51, "HSE06": -0.55, "PBEsol": -0.47}, {"member": "Ta_Hf–Y_Hf(0)", "note": "The Ta has 7 O at 1.89 to 2.22 Å.", "r²SCAN": -0.21, "HSE06": -0.22, "PBEsol": -0.2}, {"member": "Ta_Hf–Y_Zr(0)", "note": "The Ta has 7 O at 1.93 to 2.26 Å.", "r²SCAN": -0.23, "HSE06": -0.24, "PBEsol": -0.22}, {"member": "Ta_Hf–v_Hf(-1)", "note": "The Ta has 7 O at 1.95 to 2.19 Å.", "r²SCAN": -0.57, "HSE06": -0.61, "PBEsol": -0.54}, {"member": "Ta_Hf–v_Hf(-3)", "note": "The Ta has 7 O at 1.97 to 2.19 Å.", "r²SCAN": -0.81, "HSE06": -0.84, "PBEsol": -0.78}, {"member": "Ta_Hf–v_O(+1)", "note": "The Ta has 6 O at 1.93 to 2.19 Å. The empty site of O is of kind 2 of 4, which has 2 Hf at 2.13 to 2.25 Å and 2 Zr at 2.13 to 2.26 Å in the perfect crystal.", "r²SCAN": -1.31, "HSE06": -1.49, "PBEsol": -1.08}, {"member": "Ta_Hf–v_O(+3)", "note": "The Ta has 6 O at 1.90 to 2.18 Å. The empty site of O is of kind 2 of 4, which has 2 Hf at 2.13 to 2.25 Å and 2 Zr at 2.13 to 2.26 Å in the perfect crystal.", "r²SCAN": -0.03, "HSE06": -0.03, "PBEsol": -0.05}, {"member": "Ta_Hf–v_O(-1)", "note": "The Ta has 6 O at 1.96 to 2.63 Å. The empty site of O is of kind 1 of 4, which has 2 Hf at 2.12 to 2.24 Å and 2 Zr at 2.15 to 2.26 Å in the perfect crystal.", "r²SCAN": -2.98, "HSE06": -3.36, "PBEsol": -2.57}, {"member": "Ta_Hf–v_O(-3)", "note": "The Ta has 5 O at 2.07 to 2.49 Å and 1 Zr at 2.79 Å. The empty site of O is of kind 4 of 4, which has 2 Zr at 2.04 to 2.16 Å and 1 Hf at 2.13 Å in the perfect crystal.", "r²SCAN": -4.59, "HSE06": -5.04, "PBEsol": -4.01}, {"member": "Ta_Hf–v_Zr(-1)", "note": "The Ta has 7 O at 1.90 to 2.29 Å.", "r²SCAN": -0.66, "HSE06": -0.71, "PBEsol": -0.63}, {"member": "Ta_Hf–v_Zr(-3)", "note": "The Ta has 7 O at 1.83 to 2.24 Å.", "r²SCAN": -0.85, "HSE06": -0.89, "PBEsol": -0.83}], "agreement": {"margin": 0.1, "all methods": {"on_each_member's_sign": {"agree": 31, "disagree": 0, "too_close_to_tell": 3}, "on_each_pair's_order": {"agree": 502, "disagree": 0, "too_close_to_tell": 59}}, "PBEsol against r²SCAN": {"on_each_member's_sign": {"agree": 31, "disagree": 0, "too_close_to_tell": 3}, "on_each_pair's_order": {"agree": 504, "disagree": 0, "too_close_to_tell": 57}, "mean_difference": 0.131, "mean_absolute_difference_as_percent_of_the_mean_size": 11.1, "mean_absolute_difference_in_changes_between_members_as_percent_of_their_mean_size": 13.4}, "HSE06 against r²SCAN": {"on_each_member's_sign": {"agree": 29, "disagree": 0, "too_close_to_tell": 3}, "on_each_pair's_order": {"agree": 442, "disagree": 0, "too_close_to_tell": 54}, "mean_difference": -0.124, "mean_absolute_difference_as_percent_of_the_mean_size": 10.5, "mean_absolute_difference_in_changes_between_members_as_percent_of_their_mean_size": 11.6}}}]}